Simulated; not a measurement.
{"formula": "Cs3B3O4(OH)4·2H2O", "space_group": "Cmc2_1", "property": "Bader charges", "method": {"name": "r²SCAN, with Bader's analysis of the density", "program": "our DFT code", "known_error": "In our tests on over 100 crystals, our DFT code's and VASP's mean charges of an element differed by 0.01 e in the median, and by about 0.3 e at most, in perchlorates, where our DFT code's match a calculation with all the electrons."}, "notes": ["Sites are numbered by element in the order of the structure's list, and are given only where an element's atoms differ by 0.05 e or more.", "A Bader charge is not an oxidation state: in a salt it's usually smaller, and in an alloy it also counts how the atoms share the space.", "Our own script averages the atoms' charges, and gives any maximum of the density on a bond between two like atoms of a non-metal or metalloid to those atoms.", "The remaining notes are on the crystal's structure and ground state.", "The gap in r²SCAN is typically 20 to 30% too narrow, by our tests."], "values": {"mean_charges_e": {"Cs": 0.89, "H": 0.61, "B": 2.42, "O": -1.48}, "charges_of_unlike_sites_e": {"O1": -1.64, "O2": -1.56, "O3": -1.65, "O4": -1.43, "O5": -1.3, "O6": -1.41}, "mean_basin_volumes_Å3": {"Cs": 34.3, "H": 1.9, "B": 1.4, "O": 16.2}}, "structure": {"cell": {"a": 14.458, "b": 8.023, "c": 9.829}, "sites": [["Cs", "4a", 0, 0.1083, 0], ["Cs", "8b", 0.2097, 0.4539, 0.024], ["H", "8b", 0.0701, 0.2725, 0.53], ["H", "8b", 0.1025, 0.2463, 0.7471], ["H", "8b", 0.1537, 0.0725, 0.7658], ["H", "8b", 0.2193, 0.2069, 0.2587], ["B", "4a", 0, 0.4974, 0.7512], ["B", "8b", 0.0856, 0.2416, 0.32], ["O", "4a", 0, 0.159, 0.2901], ["O", "4a", 0, 0.3408, 0.6988], ["O", "8b", 0.0827, 0.4206, 0.2795], ["O", "8b", 0.1135, 0.225, 0.4652], ["O", "8b", 0.1593, 0.1922, 0.785], ["O", "8b", 0.1597, 0.1555, 0.2399]], "relaxed_in": "r²SCAN", "starting_structure": "a guess, made by putting other elements into another crystal's structure, and relaxing or resizing it with learned potentials"}, "ground_state": {"method": "r²SCAN", "program": "our DFT code", "energy_above_hull_meV_per_atom": 0, "magnetic_order": "none"}, "run_times": {"this_property": ["Our DFT code, r²SCAN single point with Bader charges (48 atoms, 72 k-points): 72 s on 16 vCPUs (Intel Xeon)."]}}